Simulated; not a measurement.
{"series": "The ideal strength of zinc-blende GaAs in tension along [1 0 0], by pressure", "what_changes": "the hydrostatic pressure", "about": "These values are gathered from the members' own records, and the series may have further members that aren't given here. A pair of members is compared in the methods that have both. The methods disagree on it if two put it in opposite orders, each by more than any stated margin, and it's otherwise too close to tell if one is within that margin. Signs are counted likewise. A percentage is null where the mean size is within the margin. Agreement between methods doesn't show that they're right.", "quantities": [{"quantity": "the peak stress, in GPa", "methods_and_checks": [{"for": ["-2 GPa", "4 GPa", "8 GPa"], "about": "The ideal strength is the first peak of the true stress against the engineering strain, along a path that keeps the cell's periodicity and the symmetry that the load leaves. It is an upper bound for a crystal with no defects, and real ones usually fail far below it. Each functional followed its own path in VASP 6.6.1 (a patched build), but any value of HSE06's is an estimate from a single point. Values of this sort haven't been checked against measurements."}, {"for": ["0 GPa"], "about": "The ideal strength is the first peak of the true stress against the engineering strain, along a path that keeps the cell's periodicity and the symmetry that the load leaves. It is an upper bound for a crystal with no defects, and real ones usually fail far below it. Each functional followed its own path in VASP 6.6.1 (a patched build), but any value of HSE06's is an estimate from a single point. On the cases calculated so far, the main method missed its check against published measurements, most of them taken from abstracts or at second hand: the limit in tension should be at least the strength of the best whiskers, nanowires and sheets, and was 2.4 times that at the median of 31 axes. But it was over 10% below in 5, mostly fcc metals along [1 1 0], whose measurements are themselves doubtful. Over all, the order was right in 84% of the pairs whose measurements differ by over 30%."}], "members": [{"member": "-2 GPa", "note": "HSE06's estimate is rough, since on its coarser k-mesh the same estimate of r²SCAN's own stress is 8% off.", "r2SCAN": 19.0, "PBEsol": 16.6, "RPBE": 13.6, "HSE06": 20.5}, {"member": "0 GPa", "note": "HSE06's estimate is rough, since on its coarser k-mesh the same estimate of r²SCAN's own stress is 9% off.", "r2SCAN": 21.0, "PBEsol": 18.1, "RPBE": 15.7, "HSE06": 23.0}, {"member": "4 GPa", "r2SCAN": 23.9, "PBEsol": 20.2, "RPBE": 18.5, "HSE06": 24.6}, {"member": "8 GPa", "note": "In r²SCAN the path becomes unstable at about 24.9% strain and 24.8 GPa, which is 96% of its highest stress, by a long elastic wave that runs along about (0.7, -0.7, 0) in x, y and z and moves the atoms along (0.7, 0.7, 0). Beyond that the crystal would leave this path. It may fail there, or turn into a less symmetric form that carries more, which wasn't followed.", "r2SCAN": 25.9, "PBEsol": 21.4, "RPBE": 20.3, "HSE06": 25.7}], "agreement": {"margin": 0.2, "all methods": {"on_each_member's_sign": {"agree": 4, "disagree": 0}, "on_each_pair's_order": {"agree": 6, "disagree": 0}}, "PBEsol against r2SCAN": {"on_each_member's_sign": {"agree": 4, "disagree": 0}, "on_each_pair's_order": {"agree": 6, "disagree": 0}, "mean_difference": -3.37, "mean_absolute_difference_as_percent_of_the_mean_size": 15.0, "mean_absolute_difference_in_changes_between_members_as_percent_of_their_mean_size": 30.1}, "RPBE against r2SCAN": {"on_each_member's_sign": {"agree": 4, "disagree": 0}, "on_each_pair's_order": {"agree": 6, "disagree": 0}, "mean_difference": -5.42, "mean_absolute_difference_as_percent_of_the_mean_size": 24.2, "mean_absolute_difference_in_changes_between_members_as_percent_of_their_mean_size": 3.8}, "HSE06 against r2SCAN": {"on_each_member's_sign": {"agree": 4, "disagree": 0}, "on_each_pair's_order": {"agree": 6, "disagree": 0}, "mean_difference": 1.0, "mean_absolute_difference_as_percent_of_the_mean_size": 4.9, "mean_absolute_difference_in_changes_between_members_as_percent_of_their_mean_size": 31.4}}}, {"quantity": "the strain at the peak, in per cent", "methods_and_checks": [{"for": ["-2 GPa", "4 GPa", "8 GPa"], "about": "The ideal strength is the first peak of the true stress against the engineering strain, along a path that keeps the cell's periodicity and the symmetry that the load leaves. It is an upper bound for a crystal with no defects, and real ones usually fail far below it. Each functional followed its own path in VASP 6.6.1 (a patched build), but any value of HSE06's is an estimate from a single point. Values of this sort haven't been checked against measurements."}, {"for": ["0 GPa"], "about": "The ideal strength is the first peak of the true stress against the engineering strain, along a path that keeps the cell's periodicity and the symmetry that the load leaves. It is an upper bound for a crystal with no defects, and real ones usually fail far below it. Each functional followed its own path in VASP 6.6.1 (a patched build), but any value of HSE06's is an estimate from a single point. On the cases calculated so far, the main method missed its check against published measurements, most of them taken from abstracts or at second hand: the limit in tension should be at least the strength of the best whiskers, nanowires and sheets, and was 2.4 times that at the median of 31 axes. But it was over 10% below in 5, mostly fcc metals along [1 1 0], whose measurements are themselves doubtful. Over all, the order was right in 84% of the pairs whose measurements differ by over 30%."}], "members": [{"member": "-2 GPa", "note": "HSE06's estimate is rough, since on its coarser k-mesh the same estimate of r²SCAN's own stress is 8% off.", "r2SCAN": 32.5, "PBEsol": 30.0, "RPBE": 32.5}, {"member": "0 GPa", "note": "HSE06's estimate is rough, since on its coarser k-mesh the same estimate of r²SCAN's own stress is 9% off.", "r2SCAN": 32.5, "PBEsol": 28.8, "RPBE": 30.0}, {"member": "4 GPa", "r2SCAN": 30.0, "PBEsol": 27.5, "RPBE": 28.8}, {"member": "8 GPa", "note": "In r²SCAN the path becomes unstable at about 24.9% strain and 24.8 GPa, which is 96% of its highest stress, by a long elastic wave that runs along about (0.7, -0.7, 0) in x, y and z and moves the atoms along (0.7, 0.7, 0). Beyond that the crystal would leave this path. It may fail there, or turn into a less symmetric form that carries more, which wasn't followed.", "r2SCAN": 28.7, "PBEsol": 25.0, "RPBE": 27.5}], "agreement": {"margin": 2.0, "all methods": {"on_each_member's_sign": {"agree": 4, "disagree": 0}, "on_each_pair's_order": {"agree": 3, "disagree": 0, "too_close_to_tell": 3}}, "PBEsol against r2SCAN": {"on_each_member's_sign": {"agree": 4, "disagree": 0}, "on_each_pair's_order": {"agree": 3, "disagree": 0, "too_close_to_tell": 3}, "mean_difference": -3.1, "mean_absolute_difference_as_percent_of_the_mean_size": 10.0, "mean_absolute_difference_in_changes_between_members_as_percent_of_their_mean_size": 34.5}, "RPBE against r2SCAN": {"on_each_member's_sign": {"agree": 4, "disagree": 0}, "on_each_pair's_order": {"agree": 3, "disagree": 0, "too_close_to_tell": 3}, "mean_difference": -1.22, "mean_absolute_difference_as_percent_of_the_mean_size": 4.0, "mean_absolute_difference_in_changes_between_members_as_percent_of_their_mean_size": 54.0}}}]}